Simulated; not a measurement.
{"formula": "RaMnSbF", "space_group": "P4/nmm", "property": "orbital make-up of the electronic states", "method": {"name": "r²SCAN+rVV10, with Löwdin's projections of the states", "program": "our DFT code", "known_error": "In our tests on 61 crystals, our DFT code and VASP agreed within 0.05 eV on a centre and 1 point on a share nine times in ten, but another choice of orbitals often changes a share by 10 to 60% of itself, and typically moves a centre by 0.1 eV, or by 0.3 for an early metal's d and 0.7 for a metal's p."}, "notes": ["Our DFT code projects the states on free atoms' orbitals, made orthogonal by Löwdin's method, and our own script averages over energy, so counts and shares are approximate.", "A shell's centre is the mean energy of the middle 80% of its filled states, over all its element's atoms, and its marks are the means around their 10% and 90% points. Its count includes its share of the bonds, so a formally empty shell has one too.", "What a shell has below the lowest energy that is counted, as in the 2s bands of N, O and F, is left out, so its count can be short.", "Energies are from the valence-band top, and states are counted down to −12 eV, or −17 for Sb 5s. A shell may have gaps between its marks, so its centre is a mean and needn't be a level. Weight in a distant band can pull a mark far out, and the centre too.", "The shares of the highest filled and the lowest empty state are means over any states that are degenerate with them. Those within 0.3 eV can differ, since a flatter band nearby can outweigh that state.", "The rest of the states lies in shells that aren't named, such as most elements' outer s, or in no orbital, as between the atoms. Most metals' empty p shells aren't projected on, so their neighbours' counts and shares take in part of that weight.", "The empty d shell of Ra is projected on for the shares, and not for the counts.", "The d shell of Ra is wide enough to take in part of the neighbours' states, so its weight in the filled states can be too high.", "These states are calculated without spin–orbit coupling, which would split Sb 5p.", "The remaining notes are on the crystal's structure and ground state.", "Nearly all the compounds of Ra from which the hull is built are copies of like elements' compounds, so a missing competing phase is likelier than usual.", "Without a U, the gap in r²SCAN+rVV10 of a compound with moments on an open d shell can be several times too narrow.", "With spin–orbit coupling a gap in r²SCAN+rVV10 is usually too narrow, so it needn't be nearer the real one than the gap without.", "r²SCAN+rVV10 can choose the wrong magnetic order, or give one to a crystal that really has none."], "structure": {"origin_choice": 2, "cell": {"a": 4.537, "c": 9.963}, "sites": [["Ra", "2c", 0.25, 0.25, 0.3489], ["Mn", "2a", 0.75, 0.25, 0], ["Sb", "2c", 0.25, 0.25, 0.841], ["F", "2b", 0.75, 0.25, 0.5]], "relaxed_in": "r²SCAN+rVV10", "starting_structure": "a guess, made by putting other elements into another crystal's structure, with its cell estimated from like compounds, by learned potentials and a fit to DFT's volumes"}, "values": {"filled_shells": {"Mn 3d": {"electrons_per_atom": 5.5, "centre_eV": -3.11, "lower_mark_eV": -3.8, "upper_mark_eV": -1.2}, "Sb 5s": {"electrons_per_atom": 1.8, "centre_eV": -8.95, "lower_mark_eV": -9.8, "upper_mark_eV": -6.2}, "Sb 5p": {"electrons_per_atom": 4.6, "centre_eV": -1.99, "lower_mark_eV": -3.9, "upper_mark_eV": -0.5}, "F 2p": {"electrons_per_atom": 5.8, "centre_eV": -5.61, "lower_mark_eV": -6.4, "upper_mark_eV": -5.3}}, "shares_within_0.3_eV_of_the_valence_band_top_percent": {"Sb 5p": 55, "Mn 3d": 33, "Ra 6d": 7, "F 2p": 1, "the rest": 5}, "shares_within_0.3_eV_of_the_conduction_band_bottom_percent": {"Mn 3d": 67, "Ra 6d": 15, "Sb 5p": 2, "F 2p": 1, "the rest": 16}, "shares_of_the_highest_filled_state_percent": {"Sb 5p": 55, "Mn 3d": 36, "Ra 6d": 5, "the rest": 4}, "shares_of_the_lowest_empty_state_percent": {"Mn 3d": 65, "Ra 6d": 16, "F 2p": 2, "the rest": 16}}, "ground_state": {"method": "r²SCAN+rVV10", "program": "our DFT code", "energy_above_hull_meV_per_atom": 0, "magnetic_order": "antiferromagnetic"}, "run_times": {"this_property": ["Our DFT code, r²SCAN+rVV10 single point with density of states, 2 runs (8 atoms, 108 k-points, 864-point k-mesh for the density of states, spin-polarised): 37 s to 1.8 min each on 16 vCPUs.", "Of these, the runs added for the analysis of the shells (methods run: r²SCAN+rVV10) used 9.9 vCPU-minutes.", "Of these, the runs added for the analysis of the band edges (methods run: r²SCAN+rVV10) used 29 vCPU-minutes.", "A calculation may also rest on runs that weren't added for it."]}}